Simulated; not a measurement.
{"formula": "Ba4Pt5P5", "space_group": "Cmcm", "property": "Bader charges", "method": {"name": "r²SCAN, with Bader's analysis of the density", "program": "our DFT code", "known_error": "In our tests on over 100 crystals, our DFT code's and VASP's mean charges of an element differed by 0.01 e in the median, and by about 0.3 e at most, in perchlorates, where our DFT code's match a calculation with all the electrons."}, "notes": ["Sites are numbered by element in the order of the structure's list, and are given only where an element's atoms differ by 0.05 e or more.", "A Bader charge is not an oxidation state: in a salt it's usually smaller, and in an alloy it also counts how the atoms share the space.", "Our own script averages the atoms' charges, and gives any maximum of the density on a bond between two like atoms of a non-metal or metalloid to those atoms.", "Electrons between the atoms, as in an electride, count as an atom's unless the density has a maximum there.", "The values leave out spin–orbit coupling."], "values": {"mean_charges_e": {"Ba": 1.33, "Pt": -0.61, "P": -0.46}, "charges_of_unlike_sites_e": {"Pt1": -0.4, "Pt2": -0.75, "Pt3": -0.36, "Pt4": -0.77, "Pt5": -0.75, "P1": -0.25, "P2": -0.55, "P3": -0.55, "P4": -0.66, "P5": -0.27}, "mean_basin_volumes_Å3": {"Ba": 24.0, "Pt": 23.3, "P": 19.5}}, "structure": {"cell": {"a": 4.193, "b": 31.746, "c": 9.313}, "sites": [["Ba", "8f", 0, 0.1931, 0.0043], ["Ba", "8f", 0, 0.4214, -0.0016], ["Pt", "4a", 0, 0, 0], ["Pt", "4c", 0, 0.1173, 0.25], ["Pt", "4c", 0, 0.4995, 0.25], ["Pt", "4c", 0, 0.734, 0.25], ["Pt", "4c", 0, 0.8812, 0.25], ["P", "4c", 0, 0.0417, 0.25], ["P", "4c", 0, 0.2701, 0.25], ["P", "4c", 0, 0.3451, 0.25], ["P", "4c", 0, 0.6563, 0.25], ["P", "4c", 0, 0.957, 0.25]], "relaxed_in": "r²SCAN", "starting_structure": "a guess, made by putting other elements into a known structure and scaling its cell"}, "ground_state": {"method": "r²SCAN", "program": "our DFT code", "energy_above_hull_meV_per_atom": 123, "magnetic_order": "none"}, "run_times": {"this_property": ["Our DFT code, r²SCAN single point with Bader charges (28 atoms, 144 k-points): 54 s on 16 vCPUs (Intel Xeon)."]}}